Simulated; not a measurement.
{"series": "Slip in corundum-type Ga2O3", "what_changes": "the fault or slip", "about": "These values are gathered from the members' own records, and the series may have further members that aren't given here. A pair of members is compared in the methods that have both. The methods disagree on it if two put it in opposite orders, each by more than any stated margin, and it's otherwise too close to tell if one is within that margin. Signs are counted likewise. A percentage is null where the mean size is within the margin. Agreement between methods doesn't show that they're right.", "quantities": [{"quantity": "the highest energy on the straight path, in mJ/m²", "methods_and_checks": ["r²SCAN relaxed a member in the DFT code, with plane waves and PAW, and any other functional is a single point on that structure, scaled to its own volume but for HSE06 and TASK. The energy of slip hasn't been checked against measurements."], "members": [{"member": "slip by 1/3[0 1 -1 -1] on (0 1 -1 2)", "r2SCAN": 3548.0, "HSE06": 3496.0, "PBEsol": 3298.0, "LDA": 3601.0}, {"member": "slip by 1/3[1 1 -2 0] on (0 0 0 1)", "r2SCAN": 2627.0, "HSE06": 2439.0, "PBEsol": 2434.0, "LDA": 2803.0}, {"member": "slip by 1/3[2 -1 -1 0] on (0 1 -1 2)", "note": "A relaxation ended before it had converged. On the straight path the crystal came apart at 0.38, 0.44, 0.46 and 0.50 of the vector, so the energy there is that of two constrained faces, and no barrier to slip.", "r2SCAN": 3705.0, "HSE06": 3479.0, "PBEsol": 3393.0, "LDA": 3821.0}, {"member": "slip by 1/3[2 0 -2 -1] on (0 1 -1 2)", "note": "The free path has a cusp or a jump between two of its points, so its true top may lie between them.", "r2SCAN": 3517.0, "HSE06": 3456.0, "PBEsol": 3265.0, "LDA": 3556.0}], "agreement": {"margin": 5.0, "all methods": {"on_each_member's_sign": {"agree": 4, "disagree": 0}, "on_each_pair's_order": {"agree": 5, "disagree": 1}}, "HSE06 against r2SCAN": {"on_each_member's_sign": {"agree": 4, "disagree": 0}, "on_each_pair's_order": {"agree": 5, "disagree": 1}, "mean_difference": -132.0, "mean_absolute_difference_as_percent_of_the_mean_size": 3.9, "mean_absolute_difference_in_changes_between_members_as_percent_of_their_mean_size": 19.9}, "PBEsol against r2SCAN": {"on_each_member's_sign": {"agree": 4, "disagree": 0}, "on_each_pair's_order": {"agree": 6, "disagree": 0}, "mean_difference": -252.0, "mean_absolute_difference_as_percent_of_the_mean_size": 7.5, "mean_absolute_difference_in_changes_between_members_as_percent_of_their_mean_size": 11.0}, "LDA against r2SCAN": {"on_each_member's_sign": {"agree": 4, "disagree": 0}, "on_each_pair's_order": {"agree": 6, "disagree": 0}, "mean_difference": 96.0, "mean_absolute_difference_as_percent_of_the_mean_size": 2.9, "mean_absolute_difference_in_changes_between_members_as_percent_of_their_mean_size": 14.5}}}]}